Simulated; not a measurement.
{"material": "Cmcm ZrSi(010) on R-3c Ga₂O₃(10-11)", "family": "metals on semiconductors and insulators", "design": {"substrate": "Ga2O3 R-3c", "film": "ZrSi", "fit": 1}, "method": "One abrupt interface between two stoichiometric slabs in vacuum, at 0 K, with the film strained to the substrate. Each crystal was relaxed beforehand in r²SCAN+rVV10 in VASP. The learned potential PET-MAD ranked its faces and endings, and with D3 chose the arrangement, and but for a ferromagnet set the film's thinning and inner displacements and each slab's far face, which DFT holds as they are. r²SCAN+rVV10 in our DFT code (PAW, 480 eV, dipole correction) relaxed up to 6 Å on each side of the interface, and the same atoms of each slab alone, for up to three pairs of endings. The values are those of the pair with the highest work of separation less what its two cuts cost in the potential. Band edges are those of the unstrained bulk crystals in HSE06, plus any spin–orbit shift from r²SCAN in VASP, lined up by the atoms' potentials in each slab's middle, and followed to the interface along any field there.", "check_against_measurements": {"summary": "The barriers were compared with published measurements on 249 pairs, whatever face was measured and with a pair's two barriers related by its measured gap, and were 0.45 eV off for electrons and 0.53 for holes (root mean square), with the largest misses on wide gaps. Their differences between two substrates under one metal beat predicting none, though for electrons only narrowly without the gaps of over 5 eV, but those between two metals on one substrate didn't: they were 0.44 eV off against 0.38, though 70% of those measured at 0.2 eV or more had the right sign. The works were compared with those of 62 pairs, mostly from liquid drops on ceramics or glass and then raised by 28% (the median by which the solid metals' calculated surface energies exceed their liquids' measured surface tensions), and were 0.76 J/m² too high on average, most of all on nitrides, SiC and diamond, and their differences were worse than predicting none (1.04 against 0.54 J/m²). The dipole is unchecked. Where two metals' barriers were calculated to differ by 0.65 eV or more, the measured difference was typically a third of that, so a ranking of metals is the calculation's, and may not hold in real contacts. The 25 electron barriers that were calculated at 0.6 eV or less, with 1.5 eV or more for holes, were 0.5 eV too low on average. About a fifth of the library was added after this comparison: most of its magnets, ordered alloys and semimetals, every crystal of over 24 atoms, and those with Pr, Nd or a noble gas. Eleven electron barriers with those metals, seven of them Cr's, were then 0.77 eV off, or 0.43 without Cr on BN, which was 2.2 eV too low. Three more were stopped unfinished.", "properties": {"electron barrier": {"bar": "missed, with an error in a change of substrate of 0.63 eV, against a bar of 0.40 and 1.31 for predicting no change", "least_change_taken_as_resolved": "0.65 eV"}, "hole barrier": {"bar": "missed, with an error in a change of substrate of 0.80 eV, against a bar of 0.40 and 1.71 for predicting no change", "least_change_taken_as_resolved": "0.8 eV"}}, "failed": {"a barrier's change between two metals on one substrate": "an error of 0.44 eV, against a bar of 0.40 and 0.38 for predicting no change", "work of separation": "an error in a change of 1.04 J/m², against a bar of 0.45 and 0.54 for predicting no change"}}, "warnings": ["Nothing tests whether the two crystals would react, or whether this interface could be grown. Other faces, endings or oxygen contents can give very different values."], "caution": "Some of these results are doubtful; see the notes after them.", "substrate": {"formula": "Ga2O3", "space_group": "R-3c", "lattice_lengths_A": [4.985, 4.985, 13.421], "face": "(10-11)", "cells_in_the_ending": 1, "outer_planes_before_relaxing": "O, Ga at 0.4 Å, O at 0.8 Å, Ga at 1.2 Å", "hse06_gap_eV": 4.63, "spin_orbit_coupling_included": true, "bare_ionisation_energy_eV": 9.11, "bare_electron_affinity_eV": 4.48}, "film": {"formula": "ZrSi", "space_group": "Cmcm", "lattice_lengths_A": [3.763, 9.933, 3.751], "face": "(010)", "cells_in_the_ending": 1, "outer_planes_before_relaxing": "Si, Zr at 0.7 Å, Zr at 2.7 Å", "bare_work_function_eV": 4.53}, "fit": "5 cells of ZrSi(010) on 3 of Ga₂O₃(10-11), with [10-1] along [1-10-1], in 70.3 Å² and 195 atoms; the film is strained by +3.4% and −3.6% in the plane and −0.1% along its normal", "values": {"electron_barrier_eV": 0.35, "hole_barrier_eV": 4.28, "work_of_separation_J_per_m2": 1.66, "shortest_distance_across_A": 1.71, "interface_dipole_eV": -0.3}, "standard_errors": {"electron_barrier_eV": 0.2, "hole_barrier_eV": 0.2}, "definitions": {"electron_barrier_eV": "The substrate's conduction edge less the Fermi level.", "hole_barrier_eV": "The Fermi level less the substrate's valence edge.", "work_of_separation_J_per_m2": "The energy to part the interface into two relaxed slabs, with the film still strained.", "shortest_distance_across_A": "The shortest distance between an atom of the substrate and one of the film.", "interface_dipole_eV": "How far joining raises the film's levels against the substrate's, from where a common vacuum level puts them.", "standard_errors": "Rough allowances for tied endings, a field in a slab or charge in r²SCAN's bands. They aren't statistical, and leave out the method's own error."}, "search": ["the learned potential PET-MAD, with D3's dispersion, relaxed 32 placings, and has a work of separation of 1.83 J/m² for this one", "Ga₂O₃ ends, before relaxing and in one cell of its face, in O, Ga at 0.4 Å, O at 0.8 Å, Ga at 1.2 Å", "ZrSi ends, before relaxing and in one cell of its face, in Si, Zr at 0.7 Å, Zr at 2.7 Å"], "other_endings": [], "bonding": "shortest distance across 1.71 Å (Si–O, the film's atom first); contacts within 1.17 times their covalent radii and 0.7 Å of both atoms' shortest: Si–O 2.8 per nm² at 1.71–1.76 Å, Zr–O 7.1 per nm² at 2.29–2.40 Å, Si–Ga 2.8 per nm² at 2.36–2.55 Å, Zr–Ga 2.8 per nm² at 2.85–2.93 Å", "structure": {"cell_A": [[2.493, 4.7, 0.0], [-12.464, 4.7, 0.0], [0.0, 0.0, 46.08]], "symbols": "O Ga O Ga O O Ga O Ga O O Ga O Ga O O Ga O Ga O O Ga O Ga O O Ga O Ga O O Ga O Ga O O Ga O Ga O O Ga O Ga O O Ga O Ga O O Ga O Ga O O Ga O Ga O O Ga O Ga O O Ga O Ga O O Ga O Ga O O Ga O Ga O O Ga O Ga O O Ga O Ga O O Ga O Ga O O Ga O Ga O O Ga O Ga O O Ga O Ga O O Ga O Ga O O Ga O Ga O O Ga O Ga O O Ga O Ga O O Ga O Ga O Si Zr Zr Si Si Zr Zr Si Si Zr Zr Si Si Zr Zr Si Si Zr Zr Si Si Zr Zr Si Si Zr Zr Si Si Zr Zr Si Si Zr Zr Si Si Zr Zr Si Si Zr Zr Si Si Zr Zr Si Si Zr Zr Si Si Zr Zr Si Si Zr Zr Si", "substrate_atoms": 135, "positions_from_the_learned_potential_A": [[-8.93, 4.53, 6.62], [-7.42, 3.93, 7.37], [-8.68, 7.26, 7.48], [-4.69, 5.67, 7.83], [-6.52, 5.42, 8.12], [-8.26, 3.15, 8.93], [-7.45, 7.02, 9.03], [-3.9, 5.65, 9.6], [-7.48, 4.29, 10.18], [-8.22, 8.27, 10.37], [-6.7, 6.02, 10.84], [-4.98, 5.3, 11.19], [-8.49, 3.94, 11.71], [-7.48, 7.28, 12.09], [-4.23, 6.54, 12.46], [-10.73, 4.33, 12.9], [-7.48, 3.58, 13.28], [-6.5, 6.94, 13.71], [-4.99, 5.59, 14.14], [-3.25, 4.85, 14.52], [-6.72, 2.64, 14.96], [-7.48, 6.59, 15.33], [-5.97, 5.25, 15.77], [-7.48, 3.9, 16.2], [-6.72, 7.86, 16.57], [-3.25, 5.65, 17.01], [-4.99, 4.91, 17.39], [-8.99, 8.26, 17.82], [-7.48, 6.92, 18.25], [-5.74, 6.17, 18.63], [-9.21, 3.96, 19.07], [-7.48, 3.23, 19.41], [-8.46, 6.58, 19.88], [-4.98, 5.25, 20.27], [-11.68, 4.42, 20.71], [-5.76, 6.98, 21.12], [-7.48, 6.22, 21.45], [-3.99, 4.92, 21.93], [-7.49, 3.52, 22.33], [-8.26, 7.4, 22.85], [-6.67, 5.28, 23.15], [-9.96, 4.55, 23.45], [-8.52, 3.32, 23.92], [-7.16, 6.6, 24.35], [-4.94, 5.22, 25.25], [1.04, 4.53, 6.62], [-9.92, 8.63, 7.37], [-1.2, 2.56, 7.48], [-9.67, 5.67, 7.83], [-11.5, 5.42, 8.12], [-10.76, 7.85, 8.93], [0.03, 2.32, 9.03], [-8.88, 5.65, 9.6], [-9.98, 8.99, 10.18], [-0.74, 3.58, 10.37], [-11.69, 6.02, 10.84], [-9.96, 5.3, 11.19], [1.49, 3.94, 11.71], [0.0, 2.58, 12.09], [-9.21, 6.54, 12.46], [-0.76, 4.33, 12.9], [-9.97, 8.28, 13.28], [0.98, 2.24, 13.71], [-9.97, 5.59, 14.14], [-8.23, 4.85, 14.52], [-9.21, 7.34, 14.96], [0.0, 1.89, 15.33], [-10.95, 5.25, 15.77], [-9.97, 8.6, 16.2], [0.76, 3.16, 16.57], [-8.23, 5.65, 17.01], [-9.97, 4.91, 17.39], [-1.51, 3.56, 17.82], [0.0, 2.22, 18.25], [-10.73, 6.17, 18.63], [0.76, 3.96, 19.07], [-9.98, 7.93, 19.41], [-0.99, 1.87, 19.89], [-9.99, 5.23, 20.26], [-1.74, 4.47, 20.69], [-10.76, 6.91, 21.14], [-0.01, 1.43, 21.47], [-9.0, 4.92, 21.9], [-9.98, 8.1, 22.4], [-0.82, 2.68, 22.8], [-11.75, 5.14, 23.2], [0.12, 4.29, 23.41], [1.44, 3.01, 23.98], [-0.12, 1.65, 24.45], [-9.73, 5.34, 25.2], [-3.95, 4.53, 6.62], [-2.44, 3.93, 7.37], [-6.19, 2.56, 7.48], [-2.19, 0.97, 7.83], [-1.53, 5.42, 8.12], [-3.28, 3.15, 8.93], [-4.96, 2.32, 9.03], [-1.4, 0.95, 9.6], [-2.5, 4.29, 10.18], [-5.72, 3.58, 10.37], [-1.72, 6.02, 10.84], [0.01, 5.3, 11.19], [-3.5, 3.94, 11.71], [-4.99, 2.58, 12.09], [-1.74, 1.84, 12.46], [-5.74, 4.33, 12.9], [-2.49, 3.58, 13.28], [-4.01, 2.24, 13.71], [0.0, 5.59, 14.14], [1.74, 4.85, 14.52], [-1.74, 2.64, 14.96], [-4.99, 1.89, 15.33], [-0.98, 5.25, 15.77], [-2.49, 3.9, 16.2], [-4.23, 3.16, 16.57], [-0.76, 0.95, 17.01], [0.0, 4.91, 17.39], [-6.5, 3.56, 17.82], [-4.99, 2.22, 18.25], [-3.25, 1.47, 18.63], [-4.23, 3.96, 19.07], [-2.49, 3.23, 19.41], [-3.47, 6.58, 19.9], [-0.03, 5.23, 20.27], [-6.72, 4.48, 20.69], [-3.27, 2.28, 21.17], [-2.52, 6.28, 21.55], [1.0, 4.81, 21.85], [-2.47, 3.57, 22.32], [-5.79, 2.79, 22.83], [-1.61, 5.24, 23.13], [-5.0, 4.42, 23.43], [-3.43, 3.44, 24.07], [-3.87, 1.67, 24.57], [-2.03, 1.01, 24.62], [-10.84, 6.88, 39.46], [-0.62, 3.59, 38.95], [-10.84, 6.88, 36.75], [-0.62, 3.6, 36.17], [1.12, 4.07, 34.59], [-0.12, 1.72, 33.94], [1.12, 4.06, 31.85], [-0.12, 1.72, 31.2], [-10.84, 6.89, 29.58], [-0.67, 3.51, 29.02], [-10.85, 6.86, 26.65], [-0.73, 3.4, 26.34], [-1.87, 1.24, 39.46], [-4.11, 2.65, 38.95], [-1.87, 1.24, 36.75], [-4.11, 2.66, 36.17], [-2.37, 3.13, 34.59], [-1.12, 5.48, 33.94], [-2.37, 3.12, 31.85], [-1.12, 5.47, 31.2], [-1.89, 1.17, 29.62], [-4.11, 2.66, 29.1], [-2.01, 1.05, 26.88], [-4.89, 2.03, 26.67], [-2.87, 5.0, 39.46], [-5.11, 6.41, 38.95], [-2.86, 5.0, 36.75], [-5.11, 6.42, 36.17], [-3.36, 6.88, 34.59], [-4.61, 4.54, 33.94], [-3.36, 6.88, 31.85], [-4.61, 4.54, 31.2], [-2.86, 4.98, 29.59], [-5.07, 6.43, 29.0], [-3.19, 4.23, 26.32], [-4.82, 6.65, 26.31], [-6.36, 4.06, 39.46], [-8.6, 5.47, 38.95], [-6.35, 4.06, 36.75], [-8.6, 5.48, 36.17], [-6.85, 5.95, 34.59], [-8.1, 3.6, 33.94], [-6.85, 5.94, 31.85], [-8.1, 3.6, 31.2], [-6.36, 4.1, 29.64], [-8.57, 5.54, 28.98], [-6.28, 4.35, 26.93], [-8.42, 5.7, 26.27], [-7.35, 7.82, 39.46], [-9.6, 9.23, 38.95], [-7.35, 7.82, 36.75], [-9.59, 9.24, 36.17], [-10.34, 5.01, 34.59], [-9.1, 7.36, 33.94], [-10.34, 5.0, 31.85], [-9.1, 7.35, 31.2], [-7.33, 7.86, 29.61], [-9.59, 9.24, 29.05], [-7.25, 8.04, 26.86], [-9.66, 9.19, 26.41]], "relaxed_positions_A": [[-8.93, 4.53, 6.62], [-7.42, 3.93, 7.37], [-8.68, 7.26, 7.48], [-4.69, 5.67, 7.83], [-6.52, 5.42, 8.12], [-8.26, 3.15, 8.93], [-7.45, 7.02, 9.03], [-3.9, 5.65, 9.6], [-7.48, 4.29, 10.18], [-8.22, 8.27, 10.37], [-6.7, 6.02, 10.84], [-4.98, 5.3, 11.19], [-8.49, 3.94, 11.71], [-7.48, 7.28, 12.09], [-4.23, 6.54, 12.46], [-10.73, 4.33, 12.9], [-7.48, 3.58, 13.28], [-6.5, 6.94, 13.71], [-4.99, 5.59, 14.14], [-3.25, 4.85, 14.52], [-6.72, 2.64, 14.96], [-7.48, 6.59, 15.33], [-5.97, 5.25, 15.77], [-7.48, 3.9, 16.2], [-6.72, 7.86, 16.57], [-3.25, 5.65, 17.01], [-4.99, 4.91, 17.39], [-8.99, 8.26, 17.82], [-7.48, 6.92, 18.25], [-5.74, 6.17, 18.63], [-9.21, 3.96, 19.07], [-7.47, 3.24, 19.44], [-8.46, 6.58, 19.87], [-4.97, 5.25, 20.29], [-11.68, 4.44, 20.69], [-5.75, 7.0, 21.1], [-7.48, 6.24, 21.48], [-3.98, 4.94, 21.93], [-7.48, 3.54, 22.35], [-8.24, 7.44, 22.82], [-6.66, 5.31, 23.15], [-9.96, 4.55, 23.48], [-8.51, 3.33, 23.89], [-7.16, 6.62, 24.4], [-4.93, 5.13, 25.28], [1.04, 4.53, 6.62], [-9.92, 8.63, 7.37], [-1.2, 2.56, 7.48], [-9.67, 5.67, 7.83], [-11.5, 5.42, 8.12], [-10.76, 7.85, 8.93], [0.03, 2.32, 9.03], [-8.88, 5.65, 9.6], [-9.98, 8.99, 10.18], [-0.74, 3.58, 10.37], [-11.69, 6.02, 10.84], [-9.96, 5.3, 11.19], [1.49, 3.94, 11.71], [0.0, 2.58, 12.09], [-9.21, 6.54, 12.46], [-0.76, 4.33, 12.9], [-9.97, 8.28, 13.28], [0.98, 2.24, 13.71], [-9.97, 5.59, 14.14], [-8.23, 4.85, 14.52], [-9.21, 7.34, 14.96], [0.0, 1.89, 15.33], [-10.95, 5.25, 15.77], [-9.97, 8.6, 16.2], [0.76, 3.16, 16.57], [-8.23, 5.65, 17.01], [-9.97, 4.91, 17.39], [-1.51, 3.56, 17.82], [0.0, 2.22, 18.25], [-10.73, 6.17, 18.63], [0.76, 3.96, 19.07], [-9.98, 7.93, 19.44], [-0.98, 1.87, 19.87], [-9.98, 5.23, 20.28], [-1.74, 4.49, 20.68], [-10.75, 6.93, 21.11], [-0.01, 1.45, 21.49], [-9.0, 4.95, 21.9], [-9.96, 8.1, 22.41], [-0.83, 2.7, 22.75], [-11.75, 5.16, 23.19], [0.13, 4.29, 23.39], [1.42, 3.01, 23.9], [-0.07, 1.67, 24.48], [-9.73, 5.36, 25.22], [-3.95, 4.53, 6.62], [-2.44, 3.93, 7.37], [-6.19, 2.56, 7.48], [-2.19, 0.97, 7.83], [-1.53, 5.42, 8.12], [-3.28, 3.15, 8.93], [-4.96, 2.32, 9.03], [-1.4, 0.95, 9.6], [-2.5, 4.29, 10.18], [-5.72, 3.58, 10.37], [-1.72, 6.02, 10.84], [0.01, 5.3, 11.19], [-3.5, 3.94, 11.71], [-4.99, 2.58, 12.09], [-1.74, 1.84, 12.46], [-5.74, 4.33, 12.9], [-2.49, 3.58, 13.28], [-4.01, 2.24, 13.71], [0.0, 5.59, 14.14], [1.74, 4.85, 14.52], [-1.74, 2.64, 14.96], [-4.99, 1.89, 15.33], [-0.98, 5.25, 15.77], [-2.49, 3.9, 16.2], [-4.23, 3.16, 16.57], [-0.76, 0.95, 17.01], [0.0, 4.91, 17.39], [-6.5, 3.56, 17.82], [-4.99, 2.22, 18.25], [-3.25, 1.47, 18.63], [-4.23, 3.96, 19.07], [-2.49, 3.23, 19.44], [-3.46, 6.59, 19.89], [-0.02, 5.24, 20.28], [-6.71, 4.5, 20.68], [-3.27, 2.31, 21.14], [-2.51, 6.3, 21.57], [1.0, 4.83, 21.83], [-2.46, 3.59, 22.33], [-5.78, 2.83, 22.79], [-1.59, 5.28, 23.13], [-4.99, 4.44, 23.45], [-3.4, 3.44, 24.04], [-3.77, 1.67, 24.61], [-1.96, 0.97, 24.61], [-10.84, 6.74, 39.56], [-0.62, 3.45, 39.05], [-10.84, 6.74, 36.86], [-0.62, 3.46, 36.28], [1.12, 3.93, 34.69], [-0.12, 1.58, 34.04], [1.12, 3.92, 31.96], [-0.12, 1.58, 31.3], [-10.84, 6.76, 29.67], [-0.66, 3.38, 29.08], [-10.83, 6.7, 26.85], [-0.7, 3.26, 26.37], [-1.87, 1.1, 39.56], [-4.11, 2.51, 39.05], [-1.87, 1.1, 36.86], [-4.11, 2.52, 36.28], [-2.37, 2.99, 34.69], [-1.12, 5.34, 34.04], [-2.37, 2.98, 31.96], [-1.12, 5.34, 31.3], [-1.89, 1.04, 29.68], [-4.13, 2.49, 29.16], [-1.99, 0.9, 26.91], [-4.86, 1.94, 26.69], [-2.87, 4.86, 39.56], [-5.11, 6.27, 39.05], [-2.86, 4.86, 36.86], [-5.11, 6.28, 36.28], [-3.36, 6.75, 34.69], [-4.61, 4.4, 34.04], [-3.36, 6.74, 31.96], [-4.61, 4.4, 31.3], [-2.87, 4.83, 29.65], [-5.08, 6.28, 29.06], [-3.16, 4.12, 26.33], [-4.82, 6.51, 26.37], [-6.36, 3.92, 39.56], [-8.6, 5.33, 39.05], [-6.35, 3.92, 36.86], [-8.6, 5.34, 36.28], [-6.85, 5.81, 34.69], [-8.1, 3.46, 34.04], [-6.85, 5.8, 31.96], [-8.1, 3.46, 31.3], [-6.36, 3.95, 29.72], [-8.57, 5.41, 29.03], [-6.29, 4.19, 27.02], [-8.42, 5.54, 26.3], [-7.35, 7.68, 39.56], [-9.6, 9.09, 39.05], [-7.35, 7.68, 36.86], [-9.59, 9.1, 36.28], [-10.34, 4.87, 34.69], [-9.1, 7.22, 34.04], [-10.34, 4.86, 31.96], [-9.1, 7.22, 31.3], [-7.33, 7.73, 29.69], [-9.58, 9.11, 29.13], [-7.26, 7.87, 26.95], [-9.64, 9.03, 26.46]], "largest_force_eV_per_A": 0.051}, "notes_on_the_results": {"known_limit": "The crystals have begun to react or mix, which the values include, where atoms have lost at least half of their shortest bonds to their own crystal and are bonded to the other: 2 O of Ga₂O₃ (from Ga to Si). Against measurements of liquid metals on crystals with a gap, this method's works of separation did worse than predicting no change. They are those of ideal, clean faces, and can be many times the measured ones, above all on diamond, SiC and nitrides. Our DFT code often warns that a k-mesh, which is shifted off Γ, lacks the crystal's symmetry. For 107 bulk crystals with that warning, the HSE06 gaps were within 0.1 eV of VASP's. Its effect on the slabs is untested.", "warnings": ["The Fermi level has reached r²SCAN's own conduction band, whose carriers hold it back, so the barriers are less sure. The edges are read just behind the relaxed atoms.", "The interface has rearranged, moving an atom of Ga in Ga₂O₃ by 1.2 Å. The work includes that, and another search could end elsewhere."]}, "run_times": ["structure search with the learned potential PET-MAD and D3 (195 atoms): 609 s on 16 vCPUs (AMD EPYC).", "r²SCAN+rVV10 potentials and edges of a bulk crystal in our DFT code (10 atoms): 5 s on 16 vCPUs (AMD EPYC).", "HSE06 band edges of a bulk crystal in our DFT code (10 atoms): 7 s on 16 vCPUs (AMD EPYC).", "r²SCAN+rVV10 relaxation of a slab in our DFT code, 3 runs (60 to 195 atoms): 96 to 973 s each on 16 vCPUs (AMD EPYC, Intel Xeon).", "r²SCAN+rVV10 single point of a slab in our DFT code (195 atoms): 251 s on 60 vCPUs (AMD EPYC).", "r²SCAN+rVV10 single point of a slab in our DFT code, 2 runs (60 to 135 atoms): 41 to 154 s each on 16 vCPUs (AMD EPYC)."]}